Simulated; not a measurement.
{"formula": "NiAlCr4S8", "space_group": "F-43m", "property": "surface energy and band edges", "of": {"face": "(3 1 1)", "terminations": ["S (out of 3 S), with S at 0.14 Å, Al at 0.41 Å and 2 Cr at 0.84 Å beneath it as cut", "Cr, with 2 S (out of 3 S) at 0.75 Å and Cr at 1.44 Å beneath it as cut"]}, "method": {"name": "r²SCAN on a slab", "program": "dft"}, "notes": ["The cut isn't flat, but goes round some atoms.", "The cut breaks 8.7 Cr–S (2.43 to 2.46 Å), 3.7 Ni–S (2.23 Å) and 1.2 Al–S (2.28 Å) bonds per nm², for the two new faces together.", "The slab's two sides differ, so its energy and stress are their means, and any pair of numbers is in the order of the terminations.", "The slab is bare and stoichiometric. A learned potential (PET-OMat) chose its cut.", "The remaining notes are on the crystal's structure and ground state.", "r²SCAN's large moments can open a gap in a chalcogenide or pnictide of Fe, Co or Ni that is really a metal, as FeSe is, though a real gap may also be over twice as wide.", "r²SCAN can choose the wrong magnetic order, or give one to a crystal that really has none."], "caution": "Some of these results are doubtful; see the notes after them.", "structure": {"cell": {"a": 9.886}, "sites": [["Ni", "4a", 0, 0, 0], ["Al", "4c", 0.25, 0.25, 0.25], ["Cr", "16e", 0.6303, 0.6303, 0.6303], ["S", "16e", 0.3828, 0.3828, 0.3828], ["S", "16e", 0.8699, 0.8699, 0.8699]], "relaxed_in": "r²SCAN", "starting_structure": "a guess, made by putting other elements into another crystal's structure, and relaxing or resizing it with learned potentials", "slab": {"atoms": 168, "thickness_A": 18.0, "surface_cell": {"a": 11.99, "b": 13.92, "gamma": 105.4}}}, "values": {"mean_surface_energy_J_per_m2": null, "ionisation_energy_eV": null, "electron_affinity_eV": null}, "ground_state": {"method": "r²SCAN", "program": "dft", "energy_above_hull_meV_per_atom": 0, "magnetic_order": "antiferromagnetic"}, "notes_on_the_results": {"notes": ["As cut, the slab has an electric field inside, from a polar cut or from charge that passes between its sides, and it wasn't relaxed. Another termination of this face needn't have one. Such a field tilts a slab's levels, and makes its energy depend on its thickness. So its figures are unreliable, and none is given as a value.", "The remaining notes are on the crystal's structure and ground state.", "In its magnetic order, a distortion strains the crystal by up to 1.9% and shifts atoms by up to 0.08 Å, which is averaged out in the structure that is given."], "on_the_method": {"known_error": "None applies, since it gives no value."}}, "run_times": {"this_property": ["The learned potential PET-OMat, first guess at the structure, which DFT may not use (28 atoms): 7 s on 4 vCPUs (Intel Xeon).", "The learned potential PET-OMat, screening and relaxations of candidate slabs, 8 runs: from 8 s (at most 96 atoms) to 6.8 min (at most 200 atoms, 3 faces) on 16 vCPUs, summing to 21 min.", "r²SCAN single point, 30 runs (spin-polarised): from 15 s (28 atoms, 4×4×4 k-mesh) to 13 min (112 atoms, 24 k-points, cell with vacuum) on 16 vCPUs, summing to 2.1 h.", "r²SCAN single point, 2 runs (168 atoms, spin-polarised, cell with vacuum): 10 min (20 k-points) and 18 min (24 k-points) on 32 vCPUs (Intel Xeon).", "r²SCAN relaxation in a fixed cell, 10 runs (spin-polarised, cell with vacuum): from 51 s (56 atoms, 8 k-points, 6 steps) to 19 min (84 atoms, 24 k-points, 6 steps) on 16 vCPUs, summing to 89 min.", "r²SCAN relaxation in a fixed cell, 3 runs (spin-polarised, cell with vacuum, 5 steps): from 8.4 min (112 atoms, 12 k-points) to 14 min (168 atoms, 12 k-points) on 32 vCPUs (Intel Xeon), summing to 35 min.", "r²SCAN single point with band energies, 4 runs (spin-polarised): from 11 s (28 atoms, 48 k-points, bands at 1 k-point) to 17 min (168 atoms, 6 k-points, bands at 14 k-points, cell with vacuum) on 16 vCPUs, summing to 32 min.", "r²SCAN single point with band energies (28 atoms, 3×3×3 k-mesh, bands at 1 k-point, spin-polarised): 39 s on 4 vCPUs (Intel Xeon).", "r²SCAN single point with band energies (168 atoms, 24 k-points, bands at 14 k-points, spin-polarised, cell with vacuum): 25 min on 32 vCPUs (Intel Xeon).", "HSE06 single point with band energies (28 atoms, 3×3×3 k-mesh, bands at 6 k-points, spin-polarised): 57 s on 16 vCPUs (AMD EPYC).", "HSE06 single point, 3 runs (56 atoms, 6 k-points, spin-polarised, cell with vacuum): 8.5 to 16 min each on 16 vCPUs (Intel Xeon), summing to 34 min.", "HSE06 single point, 2 runs (112 atoms, spin-polarised, cell with vacuum): 24 min (4 k-points) and 32 min (6 k-points) on 32 vCPUs (Intel Xeon).", "Together these used 157 vCPU-hours.", "These runs were for 7 cuts of its faces together."]}}